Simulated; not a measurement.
{"series": "Wet etching by HO₂⁻, as an oxidant, with 4 further water molecules: Si–H, with H or SiH₃ on the centre", "what_changes": "the number of SiH₃ groups on the centre", "about": "These values are gathered from the members' own records, and the series may have further members that aren't given here. A pair of members is compared in the methods that have both. The methods disagree on it if two put it in opposite orders, each by more than any stated margin, and it's otherwise too close to tell if one is within that margin. Signs are counted likewise. A percentage is null where the mean size is within the margin. Agreement between methods doesn't show that they're right.", "quantities": [{"quantity": "the free-energy barrier at 25 °C, in kJ/mol, as the largest rise from the separate reactants, their complex or an intermediate", "methods_and_checks": ["Each cluster is a free molecule, whose name gives the bond that breaks after a dash, or as atoms 1 and 2 of its SMILES, and one step's rate isn't a film's etch rate. The functionals' values are def2-TZVPD single points by PySCF 2.15.1, in SMD water unless another continuum is named, on B3LYP-D4's structures, which a learned potential proposed, and with B3LYP-D4's vibrations. Any CCSD(T) is Psi4 1.11's DLPNO, with MP2's correction to the basis limit and ωB97M-V's solvation. The separate reactants are the cluster alone, and the etchant with its waters, each at 1 mol/L but for water, which is pure. Every method's barrier is along the path whose top is the lowest found by ωB97M-V, though it may start from a minimum beside that path, and every method's highest free energy is on that same path, which needn't be the lowest by the other methods. These calculations missed their check against measurements. ωB97M-V's barriers are 13 kJ/mol (17%) off on average for molecules in water, and order 49 of 53 clearly different pairs rightly, but its differences are about as far off as the measured ones are large. Against films' etch rates it's 27 kJ/mol (30%) off for Si, Ge and their compounds, and 44 (54%) too low for metals' oxides. It orders only 24 of 35 clear pairs of films rightly, and wrongly makes nitride faster than silica in dilute HF, and Ge slower than Si in H₂O₂.", "In our oxidations by peroxides, ωB97M-V is on average 14 kJ/mol (about 12% of the barrier) above CCSD(T) at 100 highest saddles whose O–O is over 1.7 Å, by up to 49, but on average level with it at 292 shorter ones. So a barrier with a long O–O is probably too high, and its choice between two mechanisms with unlike O–O lengths is unreliable.", "The products' complex is the lowest oxidised form that was found, which may lie further steps beyond the last saddle."], "members": [{"member": "SiH(SiH₃)₂–H", "note": "Oxidation in several steps.", "ωB97M-V": 102.3, "PBE0-D3(BJ)": 85.1, "r²SCAN-D4": 56.4, "LC-ωPBE-D3(BJ)": 126.7, "CCSD(T)": 93.6, "ωB97M-V in C-PCM": 91.9}, {"member": "Si(SiH₃)₃–H", "note": "Oxidation in several steps.", "ωB97M-V": 115.7, "PBE0-D3(BJ)": 96.4, "r²SCAN-D4": 65.7, "LC-ωPBE-D3(BJ)": 143.7, "ωB97M-V in C-PCM": 107.3}], "agreement": {"margin": 4.0, "all methods": {"on_each_member's_sign": {"agree": 2, "disagree": 0}, "on_each_pair's_order": {"agree": 1, "disagree": 0}}, "PBE0-D3(BJ) against ωB97M-V": {"on_each_member's_sign": {"agree": 2, "disagree": 0}, "on_each_pair's_order": {"agree": 1, "disagree": 0}, "mean_difference": -18.2, "mean_absolute_difference_as_percent_of_the_mean_size": 16.7, "mean_absolute_difference_in_changes_between_members_as_percent_of_their_mean_size": 15.7}, "r²SCAN-D4 against ωB97M-V": {"on_each_member's_sign": {"agree": 2, "disagree": 0}, "on_each_pair's_order": {"agree": 1, "disagree": 0}, "mean_difference": -48.0, "mean_absolute_difference_as_percent_of_the_mean_size": 44.0, "mean_absolute_difference_in_changes_between_members_as_percent_of_their_mean_size": 30.6}, "LC-ωPBE-D3(BJ) against ωB97M-V": {"on_each_member's_sign": {"agree": 2, "disagree": 0}, "on_each_pair's_order": {"agree": 1, "disagree": 0}, "mean_difference": 26.2, "mean_absolute_difference_as_percent_of_the_mean_size": 24.0, "mean_absolute_difference_in_changes_between_members_as_percent_of_their_mean_size": 26.9}, "ωB97M-V in C-PCM against ωB97M-V": {"on_each_member's_sign": {"agree": 2, "disagree": 0}, "on_each_pair's_order": {"agree": 1, "disagree": 0}, "mean_difference": -9.4, "mean_absolute_difference_as_percent_of_the_mean_size": 8.6, "mean_absolute_difference_in_changes_between_members_as_percent_of_their_mean_size": 14.9}}}, {"quantity": "the path's highest free energy above the separate reactants at 25 °C, in kJ/mol", "methods_and_checks": ["Each cluster is a free molecule, whose name gives the bond that breaks after a dash, or as atoms 1 and 2 of its SMILES, and one step's rate isn't a film's etch rate. The functionals' values are def2-TZVPD single points by PySCF 2.15.1, in SMD water unless another continuum is named, on B3LYP-D4's structures, which a learned potential proposed, and with B3LYP-D4's vibrations. Any CCSD(T) is Psi4 1.11's DLPNO, with MP2's correction to the basis limit and ωB97M-V's solvation. The separate reactants are the cluster alone, and the etchant with its waters, each at 1 mol/L but for water, which is pure. Every method's barrier is along the path whose top is the lowest found by ωB97M-V, though it may start from a minimum beside that path, and every method's highest free energy is on that same path, which needn't be the lowest by the other methods. These calculations missed their check against measurements. ωB97M-V's barriers are 13 kJ/mol (17%) off on average for molecules in water, and order 49 of 53 clearly different pairs rightly, but its differences are about as far off as the measured ones are large. Against films' etch rates it's 27 kJ/mol (30%) off for Si, Ge and their compounds, and 44 (54%) too low for metals' oxides. It orders only 24 of 35 clear pairs of films rightly, and wrongly makes nitride faster than silica in dilute HF, and Ge slower than Si in H₂O₂.", "In our oxidations by peroxides, ωB97M-V is on average 14 kJ/mol (about 12% of the barrier) above CCSD(T) at 100 highest saddles whose O–O is over 1.7 Å, by up to 49, but on average level with it at 292 shorter ones. So a barrier with a long O–O is probably too high, and its choice between two mechanisms with unlike O–O lengths is unreliable.", "The products' complex is the lowest oxidised form that was found, which may lie further steps beyond the last saddle."], "members": [{"member": "SiH(SiH₃)₂–H", "ωB97M-V": 102.3, "PBE0-D3(BJ)": 85.1, "r²SCAN-D4": 56.4, "LC-ωPBE-D3(BJ)": 126.7, "CCSD(T)": 93.6, "ωB97M-V in C-PCM": 91.9}, {"member": "Si(SiH₃)₃–H", "ωB97M-V": 115.7, "PBE0-D3(BJ)": 96.4, "r²SCAN-D4": 65.7, "LC-ωPBE-D3(BJ)": 143.7, "ωB97M-V in C-PCM": 107.3}], "agreement": {"margin": 4.0, "all methods": {"on_each_member's_sign": {"agree": 2, "disagree": 0}, "on_each_pair's_order": {"agree": 1, "disagree": 0}}, "PBE0-D3(BJ) against ωB97M-V": {"on_each_member's_sign": {"agree": 2, "disagree": 0}, "on_each_pair's_order": {"agree": 1, "disagree": 0}, "mean_difference": -18.2, "mean_absolute_difference_as_percent_of_the_mean_size": 16.7, "mean_absolute_difference_in_changes_between_members_as_percent_of_their_mean_size": 15.7}, "r²SCAN-D4 against ωB97M-V": {"on_each_member's_sign": {"agree": 2, "disagree": 0}, "on_each_pair's_order": {"agree": 1, "disagree": 0}, "mean_difference": -48.0, "mean_absolute_difference_as_percent_of_the_mean_size": 44.0, "mean_absolute_difference_in_changes_between_members_as_percent_of_their_mean_size": 30.6}, "LC-ωPBE-D3(BJ) against ωB97M-V": {"on_each_member's_sign": {"agree": 2, "disagree": 0}, "on_each_pair's_order": {"agree": 1, "disagree": 0}, "mean_difference": 26.2, "mean_absolute_difference_as_percent_of_the_mean_size": 24.0, "mean_absolute_difference_in_changes_between_members_as_percent_of_their_mean_size": 26.9}, "ωB97M-V in C-PCM against ωB97M-V": {"on_each_member's_sign": {"agree": 2, "disagree": 0}, "on_each_pair's_order": {"agree": 1, "disagree": 0}, "mean_difference": -9.4, "mean_absolute_difference_as_percent_of_the_mean_size": 8.6, "mean_absolute_difference_in_changes_between_members_as_percent_of_their_mean_size": 14.9}}}]}